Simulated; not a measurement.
{"formula": "La4Ga2Si5", "space_group": "P2/m", "property": "plasma frequency and Fermi velocity", "method": {"name": "r²SCAN", "program": "The DFT code and BoltzTraP2 26.3.1", "known_error": "In our tests on 28 metals, its plasma frequencies missed the measured ones by 13% in the median and were mostly too high, most of all in the magnets Fe and FeSn, at 1.7 and 2.6 times the measured."}, "notes": ["BoltzTraP2 interpolated the bands from 4553 irreducible k-points. The sums over the Fermi surface are at 300 K, without spin–orbit coupling. The plasma frequency is Drude's, unscreened. All electrons are taken to have one mean free path λ, which isn't calculated. Correlations that make electrons heavier are left out."], "values": {"plasma_frequency_eV": 2.66, "rms_fermi_velocity_1e5_m_per_s": 4.4, "resistivity_times_mean_free_path_1e-16_ohm_m2": 32.7, "lowest_plasma_frequency_eV": 2.39, "highest_plasma_frequency_eV": 3.07, "resistivity_times_mean_free_path_along_best_axis_1e-16_ohm_m2": 26.7, "resistivity_times_mean_free_path_along_worst_axis_1e-16_ohm_m2": 38.7}, "structure": {"cell": {"a": 7.086, "b": 4.51, "c": 8.089, "beta": 87.83}, "sites": [["La", "2m", 0.2413, 0, 0.6311], ["La", "2m", 0.2621, 0, 0.1307], ["Ga", "2n", 0.4139, 0.5, 0.3731], ["Si", "1b", 0, 0.5, 0], ["Si", "2n", 0.0699, 0.5, 0.3618], ["Si", "2n", 0.396, 0.5, 0.8864]], "relaxed_in": "r²SCAN", "starting_structure": "a guess, made by putting other elements into a known structure and scaling its cell"}, "ground_state": {"method": "r²SCAN", "program": "dft", "energy_above_hull_meV_per_atom": 87, "magnetic_order": "none"}, "notes_on_the_results": {"notes": ["The plasma frequency is 3.07 eV at 11° from the normal to the ab plane, 2.46 along b and 2.39 at 11° from a, with a root mean square of 2.66. On their own k-mesh, these sums have 0.33 states per eV and atom at the Fermi level.", "The resistivity times λ is 26.7 × 10⁻¹⁶ Ω m² at 12° from the normal to the ab plane, 35.2 along b and 38.7 at 12° from a, with a harmonic mean of 32.7."]}, "run_times": {"this_property": ["r²SCAN single point with band energies, 10 runs (11 atoms, 168 k-points): from 11 s (bands at 231 k-points) to 67 s (bands at 2,277 k-points) on 16 vCPUs (AMD EPYC), summing to 5.1 min.", "BoltzTraP2, band interpolation and Boltzmann transport, 4 runs (11 atoms, 5 bands): from 3 s (84 irreducible k-points) to 15 s (1,649 irreducible k-points) on 4 vCPUs (AMD EPYC), summing to 26 s.", "BoltzTraP2, band interpolation and Boltzmann transport (11 atoms, 5 bands, 4,553 irreducible k-points): 79 s on 32 vCPUs (AMD EPYC).", "Together these used 2.1 vCPU-hours."]}}